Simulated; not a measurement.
{"formula": "AsOF3", "space_group": "P1", "property": "lattice thermal conductivity", "of": {"temperature_K": 300}, "method": {"name": "the phonons' Boltzmann equation with three-phonon, four-phonon and isotope scattering, and wave-like tunnelling between branches, on forces from r²SCAN+rVV10", "program": "The DFT code, phono3py 4.13 and FourPhonon 1.3, with our own scripts for the force constants", "known_error": "Our test against measurement left out runs that failed such a check."}, "notes": ["The crystal is taken as perfectly ordered, and any mixing of its elements on one kind of site, as in a solid solution, would usually lower the conductivity, and greatly if their masses differ widely.", "An element's sites are numbered in the order in which the structure lists them.", "Wavevectors q are in the reciprocal axes of the conventional cell.", "The remaining notes are on the crystal's structure and ground state.", "The gap of a halide in r²SCAN+rVV10 is typically 25 to 35% too narrow, by our tests."], "caution": "Some of these results are doubtful; see the notes after them.", "structure": {"cell": {"a": 5.243, "b": 5.217, "c": 5.27, "alpha": 87.98, "beta": 89.53, "gamma": 118.24}, "sites": [["As", "1a", 0, 0, 0], ["As", "1a", 0.4631, 0.8789, 0.6945], ["O", "1a", 0.1859, 0.7917, 0.8968], ["O", "1a", 0.6999, 0.7674, 0.7862], ["F", "1a", -0.1579, 0.7373, 0.237], ["F", "1a", 0.2812, 0.2141, 0.1847], ["F", "1a", 0.6341, 0.2287, 0.5958], ["F", "1a", 0.3281, 0.7146, 0.4262], ["F", "1a", 0.7966, 0.168, 0.0846], ["F", "1a", 1.1552, 0.2447, 0.7416]], "relaxed_in": "r²SCAN+rVV10", "starting_structure": "a guess, made by putting other elements into another crystal's structure, and relaxing or resizing it with learned potentials"}, "values": {"conductivity_W_per_m_K": null}, "ground_state": {"method": "r²SCAN+rVV10", "program": "dft", "energy_above_hull_meV_per_atom": 6, "magnetic_order": "none"}, "notes_on_the_results": {"notes": ["The conductivity isn't settled, since much of the heat would pass by tunnelling between modes, which this method overestimates in a crystal of weakly bound layers, chains or molecules.", "The solution itself came to 0.89 W/(m K), as a mean over directions. That and the figures below may be far off, and count as no values. The force constants were fitted to the forces in 296 randomly displaced supercells, with Born charges found by perturbation theory with r²SCAN.", "By direction, the solution came to 1.56 W/(m K) along a, 0.75 along b and 0.63 along c, and its principal values are 0.49, 0.63 and 1.57. The lowest lies 8° from the normal to a and c. The lowest isn't settled, since much of it is tunnelling between modes, which this method overestimates across weakly bound layers or chains. The middle principal value, 0.63, may be too high, since 27% of it is tunnelling between modes, which this method overestimates across weakly bound chains or molecules.", "The heat capacity is 2.41 MJ/(m³ K). In displacements as large as classical thermal motion's, the cubic forces are 14% of the harmonic ones. The strongest bonds set that figure, which says little of a loosely held atom. Over all the modes, most of which carry little heat, the phonons' widths are on average 5.5% of their frequencies, and would be 3.0% without four-phonon scattering. Four-phonon collisions make 34% of the scattering of those that carry the heat.", "Half of the heat is carried by phonons below 48 cm⁻¹, and nine tenths below 309, in a spectrum that reaches 942 and whose widest gap runs from 405 to 484. Half is carried by free paths of over 2.7 nm, in modes that hold 2.7% of the heat capacity. Half is carried by phonons that are faster than 1.9 km/s, and half by those that live longer than 1.6 ps. These medians follow whichever modes still carry the heat, so more scattering can raise them.", "By frequency, in steps of 50 cm⁻¹ from zero, the shares of the heat are 53, 13, 9, 2, 2, 9, 5 and 4%, with 4% above 400. By branch, counted from the lowest at each wavevector, the first 6 carry 21, 25, 16, 2, 3 and 2%, and the other 24 together 31%.", "These are the 8 modes with the largest shares of the heat on this mesh of 729 wavevectors, each with its number of equivalent wavevectors, its frequency, speed and lifetime, and their joint share: branch 2 at q = (0, 0, 1/9), ×2, 16 cm⁻¹, 2.8 km/s, 13 ps, 2.4%; branch 3 at q = (1/9, −1/9, 0), ×2, 33 cm⁻¹, 3.8 km/s, 4.5 ps, 1.6%; branch 2 at q = (1/9, −1/9, 0), ×2, 20 cm⁻¹, 2.4 km/s, 10 ps, 1.5%; branch 3 at q = (0, 0, 1/9), ×2, 19 cm⁻¹, 2.9 km/s, 6.1 ps, 1.1%; branch 3 at q = (1/9, −1/9, 1/9), ×2, 43 cm⁻¹, 4.0 km/s, 3.1 ps, 1.0%; branch 1 at q = (1/9, 0, 0), ×2, 15 cm⁻¹, 2.1 km/s, 8.3 ps, 0.9%; branch 1 at q = (0, 1/9, −1/9), ×2, 19 cm⁻¹, 2.1 km/s, 9.5 ps, 0.9%; branch 2 at q = (1/9, 0, 0), ×2, 17 cm⁻¹, 2.3 km/s, 6.7 ps, 0.8%. The modes nearest Γ also stand for the longer waves that the mesh misses, so their shares, and those of the lowest frequencies, depend on the mesh. The four-phonon rates are sampled at random, so the lifetime and share of a mode that is scattered mostly that way can be far off.", "It would be 57% higher without four-phonon scattering, the same with one isotope of each element, and the same by relaxation times, which treat every collision as resisting the flow. Tunnelling between modes gives 25% of it, or 0.22 W/(m K), which is left out of the shares of the heat above. Our own correction for the longest sound waves, which phono3py's mesh samples poorly, gives 7% of the conductivity. In grains of 100 nm, whose walls scatter every phonon, it is 0.85 W/(m K), or 96% as much. That includes 0.22 W/(m K) of tunnelling, which was calculated again with the walls' scattering added to the modes' widths. Of the heat in those grains, tunnelling aside, half is carried below 50 cm⁻¹ and nine tenths below 331, and the lowest three branches carry 59%. Tunnelling isn't calculated again for the mean values without four-phonon scattering and with one isotope of each element, but is held at 0.22 W/(m K).", "By the fitted force constants, the lowest optical mode at Γ is 52 cm⁻¹, with 74% of its kinetic energy on F (28% on F2 and 23% on F1), 13% on As and 12% on O (11% on O2); and the lowest mode of the waves that double the cell, at q = (0, 1/2, 0), is 21 cm⁻¹, with 47% of its kinetic energy on As (24% on As1 and 22% on As2) and 45% on F (10% on F3). Under 40 cm⁻¹ the fit can be off by tens of cm⁻¹, and can hide a weak instability. A mode can be low because its atoms are heavy, so these shares needn't show which atom is held most loosely.", "At 300 K its phonons are strongly damped. Heat then also shifts their frequencies, which is left out, and can change the value by a third or more. The widths and the four-phonon share may be too high, and the conductivity too low, since the crystal has stiff bonds, with phonons up to 942 cm⁻¹, and where such bonds swing, as in a molecular ion, this method can overstate four-phonon scattering.", "A separate calculation of its harmonic spectrum, by frozen waves, found no imaginary mode at its own wavevectors.", "The remaining notes are on the crystal's structure and ground state.", "The crystal's relaxation moved far from the starting structure.", "The crystal lies 6 meV per atom above another structure of this formula, one from our own calculations in space group P-1, made of separate As₄O₄F₁₂ molecules."]}, "run_times": {"this_property": ["Drawing of randomly displaced supercells: 3 s on 4 vCPUs (AMD EPYC).", "r²SCAN+rVV10 single point, 176 runs: from 5 s to 22 s (both of those: 50 atoms, 2×2×2 k-mesh) on 16 vCPUs (AMD EPYC), summing to 27 min.", "r²SCAN+rVV10 single point, 124 runs: from 10 s (30 atoms, 9 k-points) to 18 s (40 atoms, 2×2×2 k-mesh) on 4 vCPUs (AMD EPYC), summing to 28 min.", "r²SCAN DFPT permittivity and Born charges with their ground state (10 atoms, 90 k-points, further k-points of its own for the field's response): 23 s on 16 vCPUs (AMD EPYC).", "phono3py and FourPhonon, phonon Boltzmann transport with three-phonon scattering and randomly sampled four-phonon processes, after a fit of force constants to given forces (10 atoms, 729 three-phonon q-points): 19 min on 16 vCPUs (AMD EPYC).", "Together these used 14 vCPU-hours."]}}